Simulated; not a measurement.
{"formula": "CsAtO3", "space_group": "R3m", "property": "band gap", "method": {"name": "HSE06, without phonons or spin–orbit coupling, but for the values that name the coupling", "program": "dft", "known_error": "We have no test against measurement on compounds of Po or At, and in our tests on 56 of Tl, Pb or Bi, HSE06 without spin–orbit coupling missed the measured gap by 0.5 eV on average, and was usually too wide."}, "notes": ["The change that spin–orbit coupling makes to the gap is from HSE06 made self-consistent with it.", "In our tests on 16 gaps under 4 eV, HSE06 with the coupling was 0.2 eV narrower than measured on average, and it can be 1 eV narrower in an ionic crystal.", "Coordinates of k are in the reciprocal axes of the conventional cell.", "The remaining notes are on the crystal's structure and ground state.", "Nearly all the compounds of At from which the hull is built are copies of like elements' compounds, so a missing competing phase is likelier than usual.", "Spin–orbit coupling, left out unless a result names it, is strong in At. In our r²SCAN tests it raised four astatides' formation energies by 0.2 eV per At atom, lowered KAtF₄'s by as much, and narrowed the astatides' gaps by up to 0.9 eV."], "structure": {"cell": {"a": 6.51, "c": 7.967}, "sites": [["Cs", "3a", 0, 0, 0], ["At", "3a", 0, 0, 0.4853], ["O", "9b", 0.1488, 0.8512, 0.3625]], "relaxed_in": "r²SCAN", "starting_structure": "a guess, made by putting other elements into another crystal's structure, with its cell estimated from like compounds, by learned potentials and a fit to DFT's volumes"}, "values": {"band_gap_eV": 3.22, "gap_type": "direct", "valence_top_at": "zone-boundary point k = (0, 1, 0.5)", "conduction_bottom_at": "zone-boundary point k = (0, 1, 0.5)", "least_direct_gap_eV": 3.22, "band_gap_with_spin_orbit_eV": 2.31, "least_direct_gap_with_spin_orbit_eV": 2.31}, "ground_state": {"method": "r²SCAN", "program": "dft", "energy_above_hull_meV_per_atom": 0, "band_gap_eV": 2.64, "band_gap_with_spin_orbit_eV": 1.75, "magnetic_order": "none"}, "run_times": {"this_property": ["HSE06 single point with band energies, 2 runs (5 atoms): 13 s (54 k-points, bands at 2 k-points) and 22 s (108 k-points, bands at 1 k-point) on 16 vCPUs (Intel Xeon).", "HSE06+SOC single point with band energies (5 atoms, 54 k-points, bands at 2 k-points): 71 s on 16 vCPUs (Intel Xeon).", "Together these used 28 vCPU-minutes."]}}